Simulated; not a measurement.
{"series": "Pairs of C on a site of B with a defect on a site of B in zinc-blende BN, at the charge 0", "what_changes": "the partner", "about": "These values are gathered from the members' own records, and the series may have further members that aren't given here. A pair of members is compared in the methods that have both. The methods disagree on it if two put it in opposite orders, each by more than any stated margin, and it's otherwise too close to tell if one is within that margin. Signs are counted likewise. A percentage is null where the mean size is within the margin. Agreement between methods doesn't show that they're right.", "quantities": [{"quantity": "the relaxation volume, in Å³", "methods_and_checks": ["Plane-wave PAW DFT, from supercells' stresses, with each method on its own lattice. Against measurements, and as a share of their mean size, HSE06 missed the volumes of 12 dopants in Si, Ge, GaAs and diamond by 20% on average, the pressure shifts of 16 levels in Si, Ge, GaAs and InP by 19%, and the traceless dipoles of 6 defects in Si and diamond by 26%, with every clear sign right. Most of those levels' shifts are largely the band's own. No other host was checked, and so no oxide or nitride."], "members": [{"member": "Be on a site of B", "HSE06": 1.0, "DD-r²SCAN": 1.0, "r²SCAN": 1.1}, {"member": "C on a site of B", "HSE06": 2.4, "DD-r²SCAN": 2.5, "r²SCAN": 2.6}, {"member": "Mg on a site of B", "HSE06": 8.5, "DD-r²SCAN": 8.4, "r²SCAN": 8.7}, {"member": "Si on a site of B", "HSE06": 8.1, "DD-r²SCAN": 8.1, "r²SCAN": 8.3}, {"member": "a vacancy of B", "HSE06": -0.3, "DD-r²SCAN": -0.3, "r²SCAN": -0.2}], "agreement": {"margin": 0.7, "all methods": {"on_each_member's_sign": {"agree": 4, "disagree": 0, "too_close_to_tell": 1}, "on_each_pair's_order": {"agree": 9, "disagree": 0, "too_close_to_tell": 1}}, "DD-r²SCAN against HSE06": {"on_each_member's_sign": {"agree": 4, "disagree": 0, "too_close_to_tell": 1}, "on_each_pair's_order": {"agree": 9, "disagree": 0, "too_close_to_tell": 1}, "mean_difference": 0.0, "mean_absolute_difference_as_percent_of_the_mean_size": 1.0, "mean_absolute_difference_in_changes_between_members_as_percent_of_their_mean_size": 1.6}, "r²SCAN against HSE06": {"on_each_member's_sign": {"agree": 4, "disagree": 0, "too_close_to_tell": 1}, "on_each_pair's_order": {"agree": 9, "disagree": 0, "too_close_to_tell": 1}, "mean_difference": 0.16, "mean_absolute_difference_as_percent_of_the_mean_size": 3.9, "mean_absolute_difference_in_changes_between_members_as_percent_of_their_mean_size": 1.2}}}]}